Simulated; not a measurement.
{"formula": "SrBi2Mo4O16", "space_group": "C2/c", "property": "elastic stiffness", "method": {"name": "r²SCAN, from the stresses under strains of about 1% with the atoms relaxed, at 0 K", "program": "dft", "known_error": "In our tests of r²SCAN on semiconductors and insulators without moments, the bulk modulus was typically 6% from the measured one (167 crystals), and the shear modulus 4%, mostly too high (57)."}, "notes": ["The constants are the independent ones, in Voigt's notation, with x along a and y in the plane of a and b.", "The first three moduli are a polycrystal's, as Hill's means of Reuss's and Voigt's bounds, and they give the sound speeds and the Debye temperature. The hydrostatic bulk modulus is a single crystal's, in the limit of zero pressure. The minimum conductivity is Cahill's estimate of what vibrations alone would carry in the same solid fully disordered, at high temperature, and isn't the crystal's.", "An elastically stable crystal can still have unstable vibrations.", "The values leave out spin–orbit coupling.", "The remaining notes are on the crystal's structure and ground state.", "With spin–orbit coupling a gap in r²SCAN is usually too narrow, so it needn't be nearer the real one than the gap without."], "caution": "The crystal's structure or ground state is in some doubt; see the notes after the results.", "structure": {"cell": {"a": 5.295, "b": 12.699, "c": 19.122, "beta": 90.93}, "sites": [["Sr", "4e", 0, 0.0288, 0.25], ["Bi", "8f", 0.0021, 0.1481, 0.4604], ["Mo", "8f", 0.0066, 0.2627, 0.8431], ["Mo", "8f", 0.0124, 0.4419, 0.0948], ["O", "8f", 0.1221, 0.141, 0.8183], ["O", "8f", 0.1286, 0.4198, 0.3267], ["O", "8f", 0.1466, 0.3272, 0.0517], ["O", "8f", 0.1588, 0.2462, 0.5745], ["O", "8f", 0.2145, 0.3103, 0.7172], ["O", "8f", 0.2333, 0.1456, 0.1398], ["O", "8f", 0.2371, 0.4859, 0.4635], ["O", "8f", 0.2451, 0.4581, 0.6096]], "relaxed_in": "r²SCAN", "starting_structure": "a guess, made by putting other elements into another crystal's structure, and relaxing or resizing it with learned potentials"}, "values": {"bulk_modulus_GPa": 48.9, "shear_modulus_GPa": 26.6, "young_modulus_GPa": 67.6, "poisson_ratio": 0.27, "elastically_stable": true, "elastic_constants_GPa": {"C11": 97.5, "C12": 38.3, "C13": 23.9, "C22": 111, "C23": 29.5, "C33": 67.7, "C44": 22.9, "C55": 24.0, "C66": 31.0, "C15": -4.5, "C25": 0.9, "C35": 12.0, "C46": 3.3}, "density_g_per_cm3": 5.92, "hydrostatic_bulk_modulus_GPa": 46.6, "bulk_modulus_bounds_GPa": [46.6, 51.1], "shear_modulus_bounds_GPa": [25.3, 27.9], "universal_anisotropy_index": 0.6, "bulk_over_shear_modulus": 1.83, "young_moduli_along_x_y_z_GPa": [78.6, 89.7, 51.0], "linear_compressibilities_along_x_y_z_per_TPa": [5.53, 3.94, 12.0], "longitudinal_sound_speed_km_per_s": 3.78, "transverse_sound_speed_km_per_s": 2.12, "mean_sound_speed_km_per_s": 2.36, "debye_temperature_K": 292, "minimum_lattice_thermal_conductivity_W_per_m_K": 0.77}, "ground_state": {"method": "r²SCAN", "program": "dft", "energy_above_hull_meV_per_atom": 5, "magnetic_order": "none"}, "notes_on_the_results": {"notes": ["The remaining notes are on the crystal's structure and ground state.", "The ground state's band edges weren't searched for again with spin–orbit coupling, so its gap with that may be too wide.", "Without spin–orbit coupling, a wide gap in r²SCAN of an oxide of Bi is typically within about 10% of the measured edge of absorption."]}, "run_times": {"this_property": ["r²SCAN relaxation in a fixed cell for the elastic constants, 9 runs (46 atoms, 40 k-points): from 43 s (1 step) to 3.9 min (8 steps) on 16 vCPUs (Intel Xeon), summing to 22 min."]}}